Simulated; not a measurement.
{"series": "Diffusion of the Ni vacancy along grain boundaries of NiSi (MnP type)", "what_changes": "the boundary", "about": "These values are gathered from the members' own records, and the series may have further members that aren't given here. A pair of members is compared in the methods that have both. The methods disagree on it if two put it in opposite orders, each by more than any stated margin, and it's otherwise too close to tell if one is within that margin. Signs are counted likewise. A percentage is null where the mean size is within the margin. Agreement between methods doesn't show that they're right.", "quantities": [{"quantity": "migration barrier in the easiest direction, in eV", "methods_and_checks": ["r²SCAN forms and saddles in the DFT code, from a learned potential's search, with the other methods as single points on those structures, scaled to their own lattices. They're at 0 K, with one defect in a small periodic cell. Each migration barrier counts from the lowest state in its own cell, so a boundary that binds the mover can have a higher one than the crystal and still carry more. A migration barrier leaves out the cost of forming the defect. Antisites weren't sought beside a guest, while one of the host's own defects stands for any small group that was found with that atom less or more. Too few measurements could be compared to pass or fail our migration barriers in conducting compounds. The mean error of r²SCAN was 1.56 eV for 3 loosely measured activation energies of guests in films of TiN (205% of their size, with all of ours too high). Such measurements disagree widely, and a film may have open gaps between its grains."], "members": [{"member": "(011) twin boundary", "r²SCAN": 1.88, "PBEsol": 1.91, "RPBE": 1.73}, {"member": "(101) twin boundary", "r²SCAN": 0.61, "PBEsol": 0.6, "RPBE": 0.53}, {"member": "(110) twin boundary", "r²SCAN": 1.82, "PBEsol": 1.8, "RPBE": 1.67}, {"member": "(111) twin boundary", "r²SCAN": 1.76, "PBEsol": 1.81, "RPBE": 1.58}], "agreement": {"margin": 0.05, "all methods": {"on_each_member's_sign": {"agree": 4, "disagree": 0}, "on_each_pair's_order": {"agree": 5, "disagree": 0, "too_close_to_tell": 1}}, "PBEsol against r²SCAN": {"on_each_member's_sign": {"agree": 4, "disagree": 0}, "on_each_pair's_order": {"agree": 5, "disagree": 0, "too_close_to_tell": 1}, "mean_difference": 0.0125, "mean_absolute_difference_as_percent_of_the_mean_size": 1.8, "mean_absolute_difference_in_changes_between_members_as_percent_of_their_mean_size": 6.5}, "RPBE against r²SCAN": {"on_each_member's_sign": {"agree": 4, "disagree": 0}, "on_each_pair's_order": {"agree": 6, "disagree": 0}, "mean_difference": -0.14, "mean_absolute_difference_as_percent_of_the_mean_size": 9.2, "mean_absolute_difference_in_changes_between_members_as_percent_of_their_mean_size": 7.8}}}, {"quantity": "segregation energy of the lowest state, in eV (negative where it's bound)", "methods_and_checks": ["r²SCAN forms and saddles in the DFT code, from a learned potential's search, with the other methods as single points on those structures, scaled to their own lattices. They're at 0 K, with one defect in a small periodic cell. Each migration barrier counts from the lowest state in its own cell, so a boundary that binds the mover can have a higher one than the crystal and still carry more. A migration barrier leaves out the cost of forming the defect. Antisites weren't sought beside a guest, while one of the host's own defects stands for any small group that was found with that atom less or more. Too few measurements could be compared to pass or fail our migration barriers in conducting compounds. The mean error of r²SCAN was 1.56 eV for 3 loosely measured activation energies of guests in films of TiN (205% of their size, with all of ours too high). Such measurements disagree widely, and a film may have open gaps between its grains. "], "members": [{"member": "(011) twin boundary", "r²SCAN": -0.24, "PBEsol": -0.25, "RPBE": -0.22}, {"member": "(101) twin boundary", "r²SCAN": -0.26, "PBEsol": 0.01, "RPBE": -0.09}, {"member": "(110) twin boundary", "r²SCAN": -0.44, "PBEsol": -0.38, "RPBE": -0.4}, {"member": "(111) twin boundary", "r²SCAN": -0.32, "PBEsol": -0.36, "RPBE": -0.29}], "agreement": {"margin": 0.05, "all methods": {"on_each_member's_sign": {"agree": 3, "disagree": 0, "too_close_to_tell": 1}, "on_each_pair's_order": {"agree": 4, "disagree": 0, "too_close_to_tell": 2}}, "PBEsol against r²SCAN": {"on_each_member's_sign": {"agree": 3, "disagree": 0, "too_close_to_tell": 1}, "on_each_pair's_order": {"agree": 4, "disagree": 0, "too_close_to_tell": 2}, "mean_difference": 0.07, "mean_absolute_difference_as_percent_of_the_mean_size": 30.2, "mean_absolute_difference_in_changes_between_members_as_percent_of_their_mean_size": 151.5}, "RPBE against r²SCAN": {"on_each_member's_sign": {"agree": 4, "disagree": 0}, "on_each_pair's_order": {"agree": 5, "disagree": 0, "too_close_to_tell": 1}, "mean_difference": 0.065, "mean_absolute_difference_as_percent_of_the_mean_size": 20.6, "mean_absolute_difference_in_changes_between_members_as_percent_of_their_mean_size": 69.7}}}, {"quantity": "migration barrier in the easiest direction less the perfect crystal's, in eV", "methods_and_checks": ["r²SCAN forms and saddles in the DFT code, from a learned potential's search, with the other methods as single points on those structures, scaled to their own lattices. They're at 0 K, with one defect in a small periodic cell. Each migration barrier counts from the lowest state in its own cell, so a boundary that binds the mover can have a higher one than the crystal and still carry more. A migration barrier leaves out the cost of forming the defect. Antisites weren't sought beside a guest, while one of the host's own defects stands for any small group that was found with that atom less or more. Too few measurements could be compared to pass or fail our migration barriers in conducting compounds. The mean error of r²SCAN was 1.56 eV for 3 loosely measured activation energies of guests in films of TiN (205% of their size, with all of ours too high). Such measurements disagree widely, and a film may have open gaps between its grains."], "members": [{"member": "(011) twin boundary", "r²SCAN": -0.24, "PBEsol": -0.1, "RPBE": -0.09}, {"member": "(101) twin boundary", "r²SCAN": -1.51, "PBEsol": -1.42, "RPBE": -1.3}, {"member": "(110) twin boundary", "r²SCAN": -0.3, "PBEsol": -0.22, "RPBE": -0.15}, {"member": "(111) twin boundary", "r²SCAN": -0.35, "PBEsol": -0.21, "RPBE": -0.24}], "agreement": {"margin": 0.05, "all methods": {"on_each_member's_sign": {"agree": 4, "disagree": 0}, "on_each_pair's_order": {"agree": 5, "disagree": 0, "too_close_to_tell": 1}}, "PBEsol against r²SCAN": {"on_each_member's_sign": {"agree": 4, "disagree": 0}, "on_each_pair's_order": {"agree": 5, "disagree": 0, "too_close_to_tell": 1}, "mean_difference": 0.113, "mean_absolute_difference_as_percent_of_the_mean_size": 18.8, "mean_absolute_difference_in_changes_between_members_as_percent_of_their_mean_size": 6.0}, "RPBE against r²SCAN": {"on_each_member's_sign": {"agree": 4, "disagree": 0}, "on_each_pair's_order": {"agree": 5, "disagree": 0, "too_close_to_tell": 1}, "mean_difference": 0.155, "mean_absolute_difference_as_percent_of_the_mean_size": 25.8, "mean_absolute_difference_in_changes_between_members_as_percent_of_their_mean_size": 7.8}}}, {"quantity": "activation energy of that mover's dilute flux in the easiest direction less the perfect crystal's, in eV (with the segregation energy counted)", "methods_and_checks": ["r²SCAN forms and saddles in the DFT code, from a learned potential's search, with the other methods as single points on those structures, scaled to their own lattices. They're at 0 K, with one defect in a small periodic cell. Each migration barrier counts from the lowest state in its own cell, so a boundary that binds the mover can have a higher one than the crystal and still carry more. A migration barrier leaves out the cost of forming the defect. Antisites weren't sought beside a guest, while one of the host's own defects stands for any small group that was found with that atom less or more. Too few measurements could be compared to pass or fail our migration barriers in conducting compounds. The mean error of r²SCAN was 1.56 eV for 3 loosely measured activation energies of guests in films of TiN (205% of their size, with all of ours too high). Such measurements disagree widely, and a film may have open gaps between its grains. "], "members": [{"member": "(011) twin boundary", "r²SCAN": -0.48, "PBEsol": -0.36, "RPBE": -0.31}, {"member": "(101) twin boundary", "r²SCAN": -1.76, "PBEsol": -1.41, "RPBE": -1.39}, {"member": "(110) twin boundary", "r²SCAN": -0.74, "PBEsol": -0.6, "RPBE": -0.55}, {"member": "(111) twin boundary", "r²SCAN": -0.67, "PBEsol": -0.57, "RPBE": -0.54}], "agreement": {"margin": 0.05, "all methods": {"on_each_member's_sign": {"agree": 4, "disagree": 0}, "on_each_pair's_order": {"agree": 5, "disagree": 0, "too_close_to_tell": 1}}, "PBEsol against r²SCAN": {"on_each_member's_sign": {"agree": 4, "disagree": 0}, "on_each_pair's_order": {"agree": 5, "disagree": 0, "too_close_to_tell": 1}, "mean_difference": 0.178, "mean_absolute_difference_as_percent_of_the_mean_size": 19.5, "mean_absolute_difference_in_changes_between_members_as_percent_of_their_mean_size": 19.7}, "RPBE against r²SCAN": {"on_each_member's_sign": {"agree": 4, "disagree": 0}, "on_each_pair's_order": {"agree": 5, "disagree": 0, "too_close_to_tell": 1}, "mean_difference": 0.215, "mean_absolute_difference_as_percent_of_the_mean_size": 23.6, "mean_absolute_difference_in_changes_between_members_as_percent_of_their_mean_size": 18.9}}}]}